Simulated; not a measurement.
{"formula": "PdBr3", "space_group": "C2/c", "property": "effective masses", "method": {"name": "r²SCAN+rVV10 without spin–orbit coupling or phonons, as the bare bands' conductivity masses, averaged over each edge's carriers at 300 K", "program": "The DFT code and BoltzTraP2 26.3.1"}, "notes": ["A carrier's mass is the harmonic mean over directions.", "The distance to the next band is the least at one k-point, among the states within 0.1 eV of the edge.", "Coordinates of k are in the reciprocal axes of the conventional cell."], "caution": "Some of these results are doubtful; see the notes after them.", "values": {"electron_mass_mₑ": 0.64, "electron_masses_by_direction_mₑ": {"along b": 0.48, "at 5° from [101]": 0.54, "at 24° from a": 1.3}, "electron_density_of_states_mass_mₑ": 0.68, "effective_density_of_conduction_states_at_300_K_per_cm3": 1.4e+19, "conduction_bottom_at": "zone-boundary point k = (0, 1, 0)", "distance_to_the_next_conduction_band_eV": 0.24, "hole_mass_mₑ": 3.5, "hole_masses_by_direction_mₑ": {"along [10−1]": 2.5, "along b": 3.5, "at 24° from the normal to the bc plane": 6.0}, "hole_density_of_states_mass_mₑ": 5.9, "effective_density_of_valence_states_at_300_K_per_cm3": 3.6e+20, "valence_top_at": "zone-boundary point k = (0, 1, 0)", "distance_to_the_next_valence_band_eV": 0.0}, "structure": {"cell": {"a": 6.276, "b": 11.047, "c": 12.227, "beta": 100.75}, "sites": [["Pd", "4c", 0.25, 0.25, 0], ["Pd", "4e", 0, 0.5885, 0.25], ["Br", "8f", 0.1111, 0.2484, 0.6203], ["Br", "8f", 0.1312, 0.4287, 0.1367], ["Br", "8f", 0.1417, 0.0929, 0.1227]], "relaxed_in": "r²SCAN+rVV10", "starting_structure": "a guess, made by putting other elements into another crystal's structure, and relaxing or resizing it with learned potentials"}, "ground_state": {"method": "r²SCAN+rVV10", "program": "dft", "energy_above_hull_meV_per_atom": 0, "magnetic_order": "none"}, "notes_on_the_results": {"notes": ["HSE06 puts the valence top near k = (0.13, 0, 0.33), so the holes' masses may differ from these.", "The gap of these bands, 0.49 eV, is well under HSE06's with spin–orbit coupling, 1.02, so their edges may be other states than the real ones, or have other shapes.", "The remaining notes are on the crystal's structure and ground state.", "In r²SCAN+rVV10, a gap as narrow as this crystal's is often half the real one, or less."], "on_the_method": {"known_error": "We have no test on bands as narrow as its holes', whose masses depend strongly on the functional, and whose real carriers often hop as small polarons."}}, "run_times": {"this_property": ["r²SCAN+rVV10 single point with band energies, 6 runs (16 atoms, 60 k-points): from 6 s (bands at 44 k-points) to 54 s (bands at 320 k-points) on 16 vCPUs, summing to 2.8 min.", "BoltzTraP2, band interpolation and Boltzmann transport (16 atoms, 8 bands, 590 irreducible k-points): 20 s on 4 vCPUs (AMD EPYC).", "Together these used 45 vCPU-minutes."]}}